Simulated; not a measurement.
{"formula": "Ba3Al2S6", "space_group": "C2/c", "property": "infrared spectrum", "method": {"name": "r²SCAN+rVV10, from the harmonic vibrations at Γ and the Born charges, with the response to a field in r²SCAN", "program": "dft", "known_error": "In our tests of r²SCAN on 200 measured infrared and Raman lines of 41 crystals, half of the frequencies were within 1.6% and nine in ten within 7%, soft ones worst, but no intensity was compared with a measurement."}, "notes": ["By symmetry, the optical modes are 16Ag + 17Bg, seen in Raman spectra alone; and 15Au + 15Bu, seen in infrared spectra alone.", "Only a few kinds of bond are examined in naming a mode's motion, so it may also stretch others.", "The lines are at their harmonic, transverse frequencies. Stability away from Γ wasn't calculated. Intensities are areas, averaged over directions and for a mole of the formula as it's written. A relative one has the largest as 100, and is null where symmetry forbids the line. Brackets give the direction of the field that is absorbed. Only the main shares of the kinetic energy are given.", "The remaining notes are on the crystal's structure and ground state.", "The gap in r²SCAN+rVV10 is typically 20 to 30% too narrow, by our tests."], "caution": "Some of these results are doubtful; see the notes after them.", "values": {"infrared_active_lines": 30, "strongest_line_cm-1": 485, "its_intensity_km_per_mol": 736, "total_intensity_km_per_mol": 4259, "highest_polar_longitudinal_frequency_cm-1": 521, "lines": [{"frequency_cm-1": 44, "symmetry": "Bg", "relative_intensity": null, "raman_active": true, "kinetic_energy": "Ba 87%"}, {"frequency_cm-1": 46, "symmetry": "Bu (⊥ b)", "relative_intensity": 3, "raman_active": false, "kinetic_energy": "Ba 85%"}, {"frequency_cm-1": 55, "symmetry": "Ag", "relative_intensity": null, "raman_active": true, "kinetic_energy": "Ba 85%"}, {"frequency_cm-1": 55, "symmetry": "Au (∥ b)", "relative_intensity": 2, "raman_active": false, "kinetic_energy": "Ba 65%, S 28%"}, {"frequency_cm-1": 64, "symmetry": "Bu (⊥ b)", "relative_intensity": 2, "raman_active": false, "kinetic_energy": "Ba 79%, S 17%"}, {"frequency_cm-1": 68, "symmetry": "Bg", "relative_intensity": null, "raman_active": true, "kinetic_energy": "Ba 88%"}, {"frequency_cm-1": 71, "symmetry": "Bg", "relative_intensity": null, "raman_active": true, "kinetic_energy": "Ba 87%"}, {"frequency_cm-1": 76, "symmetry": "Ag", "relative_intensity": null, "raman_active": true, "kinetic_energy": "Ba 83%"}, {"frequency_cm-1": 80, "symmetry": "Au (∥ b)", "relative_intensity": 2, "raman_active": false, "kinetic_energy": "Ba 87%"}, {"frequency_cm-1": 80, "symmetry": "Ag", "relative_intensity": null, "raman_active": true, "kinetic_energy": "Ba 96%"}, {"frequency_cm-1": 82, "symmetry": "Bu (⊥ b)", "relative_intensity": 7, "raman_active": false, "kinetic_energy": "Ba 73%, S 21%"}, {"frequency_cm-1": 85, "symmetry": "Bg", "relative_intensity": null, "raman_active": true, "kinetic_energy": "Ba 80%, S 17%"}, {"frequency_cm-1": 87, "symmetry": "Au (∥ b)", "relative_intensity": 0, "raman_active": false, "kinetic_energy": "Ba 88%"}, {"frequency_cm-1": 94, "symmetry": "Ag", "relative_intensity": null, "raman_active": true, "kinetic_energy": "Ba 82%"}, {"frequency_cm-1": 95, "symmetry": "Au (∥ b)", "relative_intensity": 3, "raman_active": false, "kinetic_energy": "S 55%, Ba 35%"}, {"frequency_cm-1": 96, "symmetry": "Bg", "relative_intensity": null, "raman_active": true, "kinetic_energy": "Ba 74%, S 23%"}, {"frequency_cm-1": 105, "symmetry": "Bu (⊥ b)", "relative_intensity": 15, "raman_active": false, "kinetic_energy": "Ba 53%, S 44%"}, {"frequency_cm-1": 115, "symmetry": "Bg", "relative_intensity": null, "raman_active": true, "kinetic_energy": "S 67%, Ba 26%"}, {"frequency_cm-1": 116, "symmetry": "Au (∥ b)", "relative_intensity": 1, "raman_active": false, "kinetic_energy": "S 57%, Al 32%", "motion": "shifts Al₂S₆ groups"}, {"frequency_cm-1": 118, "symmetry": "Ag", "relative_intensity": null, "raman_active": true, "kinetic_energy": "S 76%, Ba 21%", "motion": "turns Al₂S₆ groups"}, {"frequency_cm-1": 120, "symmetry": "Bu (⊥ b)", "relative_intensity": 26, "raman_active": false, "kinetic_energy": "S 47%, Ba 33%, Al 20%"}, {"frequency_cm-1": 131, "symmetry": "Bu (⊥ b)", "relative_intensity": 21, "raman_active": false, "kinetic_energy": "S 61%, Al 20%, Ba 18%", "motion": "shifts Al₂S₆ groups"}, {"frequency_cm-1": 132, "symmetry": "Au (∥ b)", "relative_intensity": 33, "raman_active": false, "kinetic_energy": "S 51%, Ba 35%"}, {"frequency_cm-1": 138, "symmetry": "Ag", "relative_intensity": null, "raman_active": true, "kinetic_energy": "S 66%, Al 22%", "motion": "turns Al₂S₆ groups"}, {"frequency_cm-1": 146, "symmetry": "Bg", "relative_intensity": null, "raman_active": true, "kinetic_energy": "S 77%", "motion": "turns Al₂S₆ groups"}, {"frequency_cm-1": 155, "symmetry": "Bg", "relative_intensity": null, "raman_active": true, "kinetic_energy": "S 62%, Ba 22%, Al 16%", "motion": "turns Al₂S₆ groups"}, {"frequency_cm-1": 159, "symmetry": "Bu (⊥ b)", "relative_intensity": 26, "raman_active": false, "kinetic_energy": "S 83%", "motion": "bends Al₂S₆ groups"}, {"frequency_cm-1": 167, "symmetry": "Ag", "relative_intensity": null, "raman_active": true, "kinetic_energy": "S 77%", "motion": "turns Al₂S₆ groups"}, {"frequency_cm-1": 170, "symmetry": "Au (∥ b)", "relative_intensity": 2, "raman_active": false, "kinetic_energy": "S 84%"}, {"frequency_cm-1": 172, "symmetry": "Bg", "relative_intensity": null, "raman_active": true, "kinetic_energy": "S 93%", "motion": "bends Al₂S₆ groups"}, {"frequency_cm-1": 174, "symmetry": "Bu (⊥ b)", "relative_intensity": 9, "raman_active": false, "kinetic_energy": "S 86%", "motion": "bends Al₂S₆ groups"}, {"frequency_cm-1": 181, "symmetry": "Au (∥ b)", "relative_intensity": 0, "raman_active": false, "kinetic_energy": "S 97%", "motion": "bends Al₂S₆ groups"}, {"frequency_cm-1": 185, "symmetry": "Ag", "relative_intensity": null, "raman_active": true, "kinetic_energy": "S 93%", "motion": "bends Al₂S₆ groups"}, {"frequency_cm-1": 191, "symmetry": "Ag", "relative_intensity": null, "raman_active": true, "kinetic_energy": "S 84%", "motion": "bends Al₂S₆ groups"}, {"frequency_cm-1": 191, "symmetry": "Bg", "relative_intensity": null, "raman_active": true, "kinetic_energy": "S 79%, Al 15%", "motion": "bends Al₂S₆ groups"}, {"frequency_cm-1": 194, "symmetry": "Bg", "relative_intensity": null, "raman_active": true, "kinetic_energy": "S 79%", "motion": "bends Al₂S₆ groups"}, {"frequency_cm-1": 195, "symmetry": "Bu (⊥ b)", "relative_intensity": 28, "raman_active": false, "kinetic_energy": "S 87%", "motion": "bends Al₂S₆ groups"}, {"frequency_cm-1": 198, "symmetry": "Ag", "relative_intensity": null, "raman_active": true, "kinetic_energy": "S 79%, Al 19%", "motion": "bends Al₂S₆ groups"}, {"frequency_cm-1": 201, "symmetry": "Bu (⊥ b)", "relative_intensity": 9, "raman_active": false, "kinetic_energy": "S 92%", "motion": "bends Al₂S₆ groups"}, {"frequency_cm-1": 203, "symmetry": "Au (∥ b)", "relative_intensity": 26, "raman_active": false, "kinetic_energy": "S 93%", "motion": "bends Al₂S₆ groups"}, {"frequency_cm-1": 212, "symmetry": "Bg", "relative_intensity": null, "raman_active": true, "kinetic_energy": "S 77%, Al 20%", "motion": "bends Al₂S₆ groups"}, {"frequency_cm-1": 224, "symmetry": "Au (∥ b)", "relative_intensity": 6, "raman_active": false, "kinetic_energy": "S 96%", "motion": "bends Al₂S₆ groups"}, {"frequency_cm-1": 225, "symmetry": "Ag", "relative_intensity": null, "raman_active": true, "kinetic_energy": "S 77%, Al 23%", "motion": "bends Al₂S₆ groups"}, {"frequency_cm-1": 231, "symmetry": "Bu (⊥ b)", "relative_intensity": 5, "raman_active": false, "kinetic_energy": "S 84%", "motion": "bends Al₂S₆ groups"}, {"frequency_cm-1": 241, "symmetry": "Au (∥ b)", "relative_intensity": 0, "raman_active": false, "kinetic_energy": "S 84%", "motion": "bends Al₂S₆ groups"}, {"frequency_cm-1": 254, "symmetry": "Bg", "relative_intensity": null, "raman_active": true, "kinetic_energy": "S 73%, Al 26%", "motion": "bends Al₂S₆ groups"}, {"frequency_cm-1": 261, "symmetry": "Ag", "relative_intensity": null, "raman_active": true, "kinetic_energy": "S 84%, Al 16%", "motion": "bends Al₂S₆ groups"}, {"frequency_cm-1": 328, "symmetry": "Bg", "relative_intensity": null, "raman_active": true, "kinetic_energy": "S 57%, Al 43%", "motion": "stretches Al–S antisymmetrically"}, {"frequency_cm-1": 330, "symmetry": "Ag", "relative_intensity": null, "raman_active": true, "kinetic_energy": "S 57%, Al 43%", "motion": "stretches Al–S antisymmetrically"}, {"frequency_cm-1": 335, "symmetry": "Bu (⊥ b)", "relative_intensity": 13, "raman_active": false, "kinetic_energy": "S 88%", "motion": "stretches Al–S"}, {"frequency_cm-1": 340, "symmetry": "Au (∥ b)", "relative_intensity": 2, "raman_active": false, "kinetic_energy": "S 92%", "motion": "stretches Al–S"}, {"frequency_cm-1": 360, "symmetry": "Bg", "relative_intensity": null, "raman_active": true, "kinetic_energy": "S 93%", "motion": "stretches Al–S"}, {"frequency_cm-1": 364, "symmetry": "Ag", "relative_intensity": null, "raman_active": true, "kinetic_energy": "S 95%", "motion": "stretches Al–S"}, {"frequency_cm-1": 391, "symmetry": "Bu (⊥ b)", "relative_intensity": 80, "raman_active": false, "kinetic_energy": "Al 52%, S 48%", "motion": "stretches Al–S"}, {"frequency_cm-1": 407, "symmetry": "Au (∥ b)", "relative_intensity": 21, "raman_active": false, "kinetic_energy": "Al 55%, S 45%", "motion": "stretches Al–S"}, {"frequency_cm-1": 450, "symmetry": "Bu (⊥ b)", "relative_intensity": 37, "raman_active": false, "kinetic_energy": "Al 65%, S 35%", "motion": "stretches Al–S"}, {"frequency_cm-1": 452, "symmetry": "Au (∥ b)", "relative_intensity": 74, "raman_active": false, "kinetic_energy": "Al 64%, S 36%", "motion": "stretches Al–S"}, {"frequency_cm-1": 468, "symmetry": "Ag", "relative_intensity": null, "raman_active": true, "kinetic_energy": "Al 69%, S 31%", "motion": "stretches Al–S"}, {"frequency_cm-1": 475, "symmetry": "Bg", "relative_intensity": null, "raman_active": true, "kinetic_energy": "Al 67%, S 33%", "motion": "stretches Al–S"}, {"frequency_cm-1": 482, "symmetry": "Ag", "relative_intensity": null, "raman_active": true, "kinetic_energy": "Al 65%, S 35%", "motion": "stretches Al–S"}, {"frequency_cm-1": 482, "symmetry": "Bg", "relative_intensity": null, "raman_active": true, "kinetic_energy": "Al 65%, S 35%", "motion": "stretches Al–S"}, {"frequency_cm-1": 485, "symmetry": "Au (∥ b)", "relative_intensity": 23, "raman_active": false, "kinetic_energy": "Al 65%, S 35%", "motion": "stretches Al–S antisymmetrically"}, {"frequency_cm-1": 485, "symmetry": "Bu (⊥ b)", "relative_intensity": 100, "raman_active": false, "kinetic_energy": "Al 65%, S 34%", "motion": "stretches Al–S antisymmetrically"}]}, "structure": {"cell": {"a": 9.053, "b": 14.452, "c": 8.983, "beta": 91.94}, "sites": [["Ba", "4e", 0, 0.0358, 0.25], ["Ba", "8f", 0.0987, 0.3627, 0.01], ["Al", "8f", 0.1831, 0.1652, 0.5672], ["S", "8f", 0.0587, 0.1433, 0.9565], ["S", "8f", 0.1833, 0.4503, 0.3366], ["S", "8f", 0.2273, 0.3069, 0.6675]], "relaxed_in": "r²SCAN+rVV10", "starting_structure": "a guess, made by putting other elements into another crystal's structure, and relaxing or resizing it with learned potentials"}, "ground_state": {"method": "r²SCAN+rVV10", "program": "dft", "energy_above_hull_meV_per_atom": 3, "magnetic_order": "none"}, "notes_on_the_results": {"notes": ["The second strongest line, at 391 cm⁻¹, is 80% as strong as the strongest, so a small error could make them change places.", "The Born charges, as means over directions and each element's atoms, are 2.70 for Ba, 2.34 for Al and −2.13 for S. A line's dipole needn't follow from the mean Born charges, since their principal values run from 1.83 to 2.72 for Al and from −2.88 to −1.47 for S."]}, "run_times": {"this_property": ["r²SCAN+rVV10 finite-difference Γ-point phonons with their ground state (22 atoms, 16 k-points): 2.4 min on 16 vCPUs (AMD EPYC).", "r²SCAN DFPT permittivity and Born charges with their ground state (22 atoms, 16 k-points, further k-points of its own for the field's response): 21 s on 16 vCPUs (AMD EPYC).", "Together these used 43 vCPU-minutes."]}}